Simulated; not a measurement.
{"formula": "Sc3Ag4Si4", "space_group": "Immm", "property": "orbital make-up of the electronic states", "method": {"name": "r²SCAN, with Löwdin's projections of the states", "program": "our DFT code", "known_error": "In our tests on 61 crystals, our DFT code and VASP agreed within 0.05 eV on a centre and 1 point on a share nine times in ten, but another choice of orbitals often changes a share by 10 to 60% of itself, and typically moves a centre by 0.1 eV, or by 0.3 for an early metal's d and 0.7 for a metal's p."}, "notes": ["Our DFT code projects the states on free atoms' orbitals, made orthogonal by Löwdin's method, and our own script averages over energy, so counts and shares are approximate.", "A shell's centre is the mean energy of the middle 80% of its filled states, over all its element's atoms, and its marks are the means around their 10% and 90% points. Its count includes its share of the bonds, so a formally empty shell has one too.", "Energies are from the Fermi level, and states are counted down to −12 eV, or −17 for Sc 3d and Si 3p. A shell may have gaps between its marks, so its centre is a mean and needn't be a level. Weight in a distant band can pull a mark far out, and the centre too.", "Densities of states are of both spins, and are converged to about 5%, except beside narrow peaks and in dips. Those at the Fermi level are averaged over about 0.1 eV, so beside a steep edge they take in its tail.", "The rest of the states lies in shells that aren't named, such as most elements' outer s, or in no orbital, as between the atoms. Most metals' empty p shells aren't projected on, so their neighbours' counts and shares take in part of that weight.", "The d shell of Sc is wide enough to take in part of the neighbours' states, so its weight in the filled states and at the Fermi level can be too high."], "structure": {"cell": {"a": 4.097, "b": 6.918, "c": 13.629}, "sites": [["Sc", "2a", 0, 0, 0], ["Sc", "4j", 0.5, 0, 0.3775], ["Ag", "8l", 0, 0.2996, 0.3302], ["Si", "4h", 0, 0.1739, 0.5], ["Si", "4i", 0, 0, 0.2164]], "relaxed_in": "r²SCAN", "starting_structure": "a guess, made by putting other elements into another crystal's structure, and relaxing or resizing it with learned potentials"}, "values": {"filled_shells": {"Sc 3d": {"electrons_per_atom": 1.9, "centre_eV": -2.06, "lower_mark_eV": -6.6, "upper_mark_eV": -0.3}, "Ag 4d": {"electrons_per_atom": 9.7, "centre_eV": -5.94, "lower_mark_eV": -7.0, "upper_mark_eV": -4.4}, "Si 3p": {"electrons_per_atom": 3.4, "centre_eV": -3.29, "lower_mark_eV": -6.8, "upper_mark_eV": -0.9}}, "states_at_the_fermi_level_per_eV_per_atom": 0.24, "mean_states_per_eV_per_atom_in_ranges_from_the_fermi_level": {"−1.5 to 0 eV": 0.43, "−0.3 to 0 eV": 0.28, "0 to 0.3 eV": 0.22, "0 to 1.5 eV": 0.44}, "shares_at_the_fermi_level_percent": {"Sc 3d": 57, "Si 3p": 25, "Ag 4d": 8, "the rest": 10}, "states_at_the_fermi_level_per_eV_per_atom_of_its_element": {"Sc 3d": 0.5, "Ag 4d": 0.053, "Si 3p": 0.16}}, "ground_state": {"method": "r²SCAN", "program": "our DFT code", "energy_above_hull_meV_per_atom": 73, "magnetic_order": "none"}, "notes_on_the_results": {"notes": ["Within 1.5 eV of the Fermi level the density of states, per eV and atom and averaged over about 0.1 eV, is highest (0.83) at +0.95 eV. Within 1.5 eV of the Fermi level it is lowest (0.20) at +0.35 eV."]}, "run_times": {"this_property": ["Our DFT code, r²SCAN single point with density of states (11 atoms, 9×9×9 k-mesh, 17×17×17 k-mesh for the density of states): 1.8 min on 16 vCPUs (Intel Xeon)."]}}